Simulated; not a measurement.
{"property": "nucleation of a metal on a surface: a small cluster, flat against heaped", "metal": "Cu", "atoms": 3, "substrate": "Si₀.₅Ge₀.₅(100)-(2×1), with one H on each dimer atom", "series": ["Cu clusters on Si₀.₅Ge₀.₅(100)-(2×1), with one H on each dimer atom, by the number of atoms", "Clusters of 3 atoms on Si₀.₅Ge₀.₅(100)-(2×1), with one H on each dimer atom, by the metal", "Clusters of 3 Cu atoms, by the substrate"], "slab": "The slab was cut from the bulk crystal, with 7 atomic layers and an H-capped back. The lowest 2 layers and their H are held. Its cell has 80 atoms. The alloy is one random arrangement, with each layer half Ge and every dimer Si–Ge, whereas Ge gathers at a real face.", "method": "Plane-wave PAW DFT, with a dipole correction, a 2×2 k-mesh shifted off Γ and 0.03 eV of Gaussian smearing, from which the energies are extrapolated to none. r²SCAN+rVV10 (cutoff 510 eV) chose the structures. PBEsol (510 eV) and rev-vdW-DF2 (510 eV) relaxed those again wherever they give a value, with no wider search. All are on r²SCAN+rVV10's lattice. In the DFT code each final energy had a search for lower electronic states with collinear spins, which doesn't try every magnetic order. There is no spin–orbit, zero-point or thermal term, and no vibrations were calculated. The free atom is in each method's lowest state, which needn't be the real atom's.", "search": "The learned potentials PET-MAD-S v1.6.0 and PET-OMat-S v1.0.0 (with D3) and a third one relaxed 434 random, grown and altered starts, some of them as deep as the lone adatom, and any that split or came within 4.3 Å of its periodic image was dropped. r²SCAN+rVV10 at 450 eV on a 1×1 k-mesh shifted off Γ began to relax 35 of their low structures, and went on with 9, of which 5 had the full settings. A potential also chose some of the relaxations' steps, but every structure here ends on DFT's own forces (at most 0.06 eV/Å, or 0.08 in the other relaxed methods).", "definitions": "A cluster is heaped if an atom sits on top of others, or stands over 1.2 Å above one and clearly further from the slab, so an upright one counts. Any other is called flat, and can be tilted, puckered or even three-dimensional. Either may be a saddle. One under which a bond of the slab has parted counts apart, as reacted. Reactions, alloying and defects weren't searched for. But for their difference, the energies are of the lower of flat and heaped, and a positive binding is a gain.", "known_errors": "This method missed our own marks against measurements. In r²SCAN+rVV10, dimers' binding on metals had a median error of 47% (0.09 eV; always guessing the measured median gives 34%), too strong in 6 of 14, with the right sign in 10 of 11 changes over 0.1 eV. Lone atoms' binding, nearly all on metals, had a median error of 26% (0.53 eV; always guessing the measured median gives 15%), too strong in 21 of 26, with the right sign in 48 of 62 changes over 0.1 eV. Whether the flat cluster of six is the lower gave the observed wetting in 50 of 59 pairs, and wrongly said 'wets' in 9 and 'does not wet' in 0, while guessing that metals alone are wetted gets 50. No nitride, silica or passivated face was among these. A search of twice the effort from another seed, on 25 random pairs of this sort, ended over 0.1 eV lower for 8 of 129 structures and as much higher for 1 (by at most 1.2 eV, or 11% of that one's binding against free atoms). It found 6 forms that the first hadn't, and missed 3. With a denser mesh (and a metal one layer thicker) or a wider sheet, the binding per atom of 12 clusters of four against free atoms moved by at most 0.09 eV (2%). Heaped less flat moved by at most 0.11 eV (10% of its mean size), but for one case whose new search missed the lowest heap, by 2.0 eV.", "doubts": ["Some of these results are doubtful; see the notes after them."], "note": "Its flat form's atoms differ in height by 1.4 Å, so that form isn't a level layer.", "energies_eV": {"heaped less flat, for the whole cluster (positive if flat is lower)": {"r²SCAN+rVV10": 0.36, "PBEsol": 0.51, "rev-vdW-DF2": 0.26}, "binding per atom, against lone adatoms": {"r²SCAN+rVV10": 0.5, "PBEsol": 0.41, "rev-vdW-DF2": 0.5}, "binding of the last atom, against a lone adatom": {"r²SCAN+rVV10": 0.7, "PBEsol": 0.67, "rev-vdW-DF2": 0.63}, "energy per atom over the bulk metal": {"r²SCAN+rVV10": 1.5, "PBEsol": 1.27, "rev-vdW-DF2": 1.35}, "binding per atom, against free atoms": {"r²SCAN+rVV10": 2.64, "PBEsol": 2.81, "rev-vdW-DF2": 2.25}}, "agreement_on_the_sign": {"heaped less flat, for the whole cluster (positive if flat is lower)": "all 3 methods agree", "binding per atom, against lone adatoms": "all 3 methods agree"}, "reacted_over_the_lowest_intact_in_r²SCAN+rVV10_eV": -0.84, "structures_in_r²SCAN+rVV10": {"surface_cell_ang": [[11.07, 0.0], [0.0, 11.07]], "flat": {"shape": "planar", "raised_atoms": 0, "distances_between_neighbours_ang": [2.36, 2.39, 2.39], "each_atom's_nearest_in_the_slab_ang": ["H 1.74, H 1.86, Si 2.45, Si 2.51, Ge 2.52", "H 1.71, Si 2.37, Si 2.50", "Si 2.37, Si 2.40, Si 2.55"], "heights_over_the_clean_slab's_highest_atom_but_H_ang": [0.96, 0.86, -0.47], "largest_move_of_a_slab_atom_but_H_ang": 0.12, "bader_charge_e": 0.09, "atoms'_Hirshfeld_moments_muB": [0.0, 0.0, 0.2], "moment_of_the_cell_muB": 1.0, "highest_filled_and_lowest_empty_level_on_the_mesh_from_the_vacuum_eV": [-3.6, -3.41], "binding_within_the_cluster_lifted_off_and_frozen_eV": 3.88, "binding_of_that_frozen_cluster_to_the_slab_eV": 4.04, "distance_to_its_periodic_image_ang": 9.1, "atoms_from_its_middle_ang": ["Cu -1.02 0.75 0.51", "Cu 0.18 -1.31 0.41", "Cu 0.84 0.56 -0.92"], "nearest_slab_atoms_ang": ["H 0.20 -2.93 0.94", "H -2.63 0.28 0.97", "H -0.54 2.48 0.99", "Si 0.09 -0.13 -3.06", "Si 0.58 -3.47 -0.51", "Si 1.47 -1.62 -1.71", "Si -1.42 1.28 -1.84", "Si -0.60 3.02 -0.47", "Ge -3.30 0.47 -0.53", "Ge 3.36 -0.71 -0.43", "H 3.01 -0.37 1.03"]}, "heaped": {"shape": "planar", "raised_atoms": 1, "distances_between_neighbours_ang": [2.31, 2.32, 2.44], "each_atom's_nearest_in_the_slab_ang": ["Si 2.34, Ge 2.38, Si 2.38", "Ge 2.38, Ge 2.48, Ge 2.48", "H 1.64, Ge 2.38"], "heights_over_the_clean_slab's_highest_atom_but_H_ang": [-0.37, -0.23, 1.31], "largest_move_of_a_slab_atom_but_H_ang": 0.37, "bader_charge_e": -0.03, "atoms'_Hirshfeld_moments_muB": [-0.1, -0.1, -0.1], "moment_of_the_cell_muB": -1.0, "highest_filled_and_lowest_empty_level_on_the_mesh_from_the_vacuum_eV": [-3.69, -3.55], "binding_within_the_cluster_lifted_off_and_frozen_eV": 3.94, "binding_of_that_frozen_cluster_to_the_slab_eV": 3.62, "distance_to_its_periodic_image_ang": 9.4, "atoms_from_its_middle_ang": ["Cu -1.08 -0.60 -0.61", "Cu 0.59 1.17 -0.46", "Cu 0.50 -0.57 1.07"], "nearest_slab_atoms_ang": ["H 1.63 -1.70 1.46", "Si -1.44 -1.08 -2.88", "Ge -3.02 0.45 -1.51", "Si 0.00 -2.55 -1.42", "Ge -0.24 3.19 -1.40", "Ge 2.01 -1.93 -0.17", "Ge 2.71 0.19 -1.28", "Ge 1.21 1.61 -2.82", "Si -2.12 2.27 -0.19", "H -1.92 1.95 1.25"]}, "reacted": {"shape": "planar", "distances_between_neighbours_ang": [2.39, 2.47, 2.65], "each_atom's_nearest_in_the_slab_ang": ["Si 2.38, Ge 2.47, Ge 2.48, Si 2.63", "H 1.62, H 1.73, Si 2.30, Si 2.48", "H 1.62, H 1.80, Ge 2.40, Si 2.43, Si 2.49"], "heights_over_the_clean_slab's_highest_atom_but_H_ang": [-0.86, 0.73, 0.93], "slab_bonds_parted": {"Ge–H": 1}, "largest_move_of_a_slab_atom_but_H_ang": 0.49, "bader_charge_e": 0.43, "atoms'_Hirshfeld_moments_muB": [0.2, 0.1, 0.1], "moment_of_the_cell_muB": 1.0, "highest_filled_and_lowest_empty_level_on_the_mesh_from_the_vacuum_eV": [-4.06, -3.83], "distance_to_its_periodic_image_ang": 9.0, "atoms_from_its_middle_ang": ["Cu -0.89 -0.48 -1.13", "Cu 0.97 -0.83 0.46", "Cu -0.08 1.31 0.66"], "nearest_slab_atoms_ang": ["H 1.08 0.46 1.43", "H 1.15 -2.43 1.10", "H 0.54 2.95 1.09", "Si 1.44 -2.93 -0.37", "Si -0.57 1.82 -1.66", "Ge -2.41 0.98 0.18", "Ge -3.31 -0.89 -1.40", "Si 2.38 -1.07 -1.56", "Si 0.35 3.54 -0.35", "Si 0.95 0.37 -2.82", "Ge -1.87 -2.44 -2.77", "H 3.83 0.21 1.15", "Ge -0.42 -1.05 -4.21"]}}, "lone_adatom": {"binding_against_the_free_atom_eV": {"r²SCAN+rVV10": 2.14, "PBEsol": 2.4, "rev-vdW-DF2": 1.74}, "in_r²SCAN+rVV10": {"each_atom's_nearest_in_the_slab_ang": ["Si 2.40, Si 2.41, Si 2.42, Si 2.47, Ge 2.48, Si 2.68"], "heights_over_the_clean_slab's_highest_atom_but_H_ang": [-1.31], "largest_move_of_a_slab_atom_but_H_ang": 0.09, "bader_charge_e": -0.05, "atoms'_Hirshfeld_moments_muB": [0.2], "moment_of_the_cell_muB": 1.0, "highest_filled_and_lowest_empty_level_on_the_mesh_from_the_vacuum_eV": [-3.76, -3.56]}}, "free_atom's_unpaired_electrons": {"r²SCAN+rVV10": 1.0, "PBEsol": 1.0, "rev-vdW-DF2": 1.0, "HSE06+D3(BJ)": 1.0}, "bulk_metal_cohesive_energy_eV": {"r²SCAN+rVV10": 4.14, "PBEsol": 4.08, "rev-vdW-DF2": 3.6}, "clean_slab_in_r²SCAN+rVV10": {"band_edges_from_the_vacuum_on_a_2x2_mesh_through_Gamma_eV": [-5.02, -3.58]}, "other_runs": "Those of the lone adatom, the clean slab and the other references are in this pair's record of two atoms, and each smaller cluster's in its own.", "notes_on_the_results": {"doubts": ["The lone adatom lies 1.3 Å below the slab's highest atom but H, and so in the surface or a hollow of it.", "An atom of the heaped cluster of 2 lies 1.2 Å below the slab's highest atom but H, and so in the surface or a hollow of it.", "In r²SCAN+rVV10 the lone adatom has sunk into the surface, while 2 of the 3 atoms of the cluster that the energies use lie over 1.5 Å higher. So its bindings against lone adatoms include the cost of bringing those up, and don't say how atoms bind when they meet on top of the surface.", "With 2 and 3 Cu a reacted structure lies lower in r²SCAN+rVV10, so the intact ones that the energies use are only metastable."]}, "run_times": ["relaxations with a learned potential, and not DFT, 4 runs (83 atoms): 1 to 20 s each on one shared H100.", "search for a cluster's structures on the learned potential PET-MAD-S v1.6.0 (83 atoms): 433 s on 8 vCPUs (Intel Xeon).", "search for a cluster's structures on the learned potential PET-OMat-S v1.0.0 (83 atoms): 403 s on 8 vCPUs (AMD EPYC).", "r²SCAN+rVV10 points of a first look at a cluster, in the DFT code, 12 runs (83 atoms): 134 to 294 s each on 8 vCPUs (AMD EPYC 9755, Intel Xeon).", "r²SCAN+rVV10 points of a first look at a cluster (first steps chosen on PET-MAD-S v1.6.0, corrected to them), in the DFT code, 8 runs (83 atoms): 87 to 327 s each on 8 vCPUs (AMD EPYC, AMD EPYC 9755, Intel Xeon).", "r²SCAN+rVV10 points of a first look at a cluster (first steps chosen on PET-OMat-S v1.0.0, corrected to them), in the DFT code, 11 runs (83 atoms): 84 to 419 s each on 8 vCPUs (AMD EPYC, AMD EPYC 9755, Intel Xeon).", "r²SCAN+rVV10 points that relax a cluster, in the DFT code, 5 runs (83 atoms): 91 to 218 s each on 8 vCPUs (AMD EPYC, AMD EPYC 9755).", "r²SCAN+rVV10 points that relax a cluster, with the search for lower states (first steps chosen on PET-OMat-S v1.0.0, corrected to them), in the DFT code, 2 runs (83 atoms): 272 to 385 s each on 16 vCPUs (AMD EPYC).", "r²SCAN+rVV10 points that relax a cluster, with the search for lower states, in the DFT code, 3 runs (83 atoms): 274 to 558 s each on 16 vCPUs (AMD EPYC).", "search for a cluster's structures at the lone adatom's depth, on the learned potential PET-MAD-S v1.6.0, 2 runs (83 atoms): 96 to 133 s each on 16 vCPUs (AMD EPYC, Intel Xeon).", "search for a cluster's structures at the lone adatom's depth, on the learned potential PET-OMat-S v1.0.0, 2 runs (83 atoms): 87 to 149 s each on 16 vCPUs (AMD EPYC, Intel Xeon).", "r²SCAN+rVV10 points that relax a cluster (first steps chosen on PET-OMat-S v1.0.0, corrected to them), in the DFT code (83 atoms): 47 s on 8 vCPUs (AMD EPYC).", "r²SCAN+rVV10 points of a first look at a cluster (first steps chosen on PET-MAD-S v1.6.0, corrected to them), in the DFT code (83 atoms): 31 s on one H100.", "r²SCAN+rVV10 points of a first look at a cluster (first steps chosen on PET-OMat-S v1.0.0, corrected to them), in the DFT code, 3 runs (83 atoms): 20 to 26 s each on one H100.", "r²SCAN+rVV10 points that relax a cluster (first steps chosen on PET-OMat-S v1.0.0, corrected to them), in the DFT code (83 atoms): 18 s on one H100.", "PBEsol points that relax a cluster, with the search for lower states (first steps chosen on PET-OMat-S v1.0.0, corrected to them), in the DFT code (83 atoms): 200 s on 16 vCPUs (AMD EPYC).", "rev-vdW-DF2 points that relax a cluster, with the search for lower states (first steps chosen on PET-OMat-S v1.0.0, corrected to them), in the DFT code (83 atoms): 421 s on 16 vCPUs (AMD EPYC).", "r²SCAN+rVV10 single points of a cluster lifted off its slab, with the search for lower states, in the DFT code, 2 runs (3 atoms): 86 to 124 s each on 8 vCPUs (AMD EPYC, Intel Xeon).", "PBEsol points that relax a cluster, with the search for lower states, in the DFT code (83 atoms): 369 s on 16 vCPUs (Intel Xeon).", "rev-vdW-DF2 points that relax a cluster, with the search for lower states, in the DFT code (83 atoms): 246 s on 16 vCPUs (AMD EPYC).", "r²SCAN+rVV10 points that relax a cluster, with the search for lower states, in the DFT code (83 atoms): 30 s on one H100."]}